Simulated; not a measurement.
{"formula": "Ra2LaSbO6", "space_group": "Fm-3m", "property": "band gap", "method": {"name": "HSE06, without phonons or spin–orbit coupling, but for the values that name the coupling", "program": "dft", "known_error": "In our tests on crystals other than halides to which it gave 4 to 6 eV, HSE06 missed 14 measured band gaps by 0.4 eV on average, nearly always too narrow, and 28 edges of absorption by as much, either way."}, "notes": ["The change that spin–orbit coupling makes to the gap is from HSE06 made self-consistent with it.", "The remaining notes are on the crystal's structure and ground state.", "Nearly all the compounds of Ra from which the hull is built are copies of like elements' compounds, so a missing competing phase is likelier than usual."], "values": {"band_gap_eV": 5.47, "gap_type": "direct", "valence_top_at": "Γ", "conduction_bottom_at": "Γ", "least_direct_gap_eV": 5.47, "band_gap_with_spin_orbit_eV": 5.47, "least_direct_gap_with_spin_orbit_eV": 5.47}, "structure": {"cell": {"a": 8.739}, "sites": [["Ra", "8c", 0.25, 0.25, 0.25], ["La", "4a", 0, 0, 0], ["Sb", "4b", 0.5, 0.5, 0.5], ["O", "24e", 0.2709, 0, 0]], "relaxed_in": "r²SCAN", "starting_structure": "a guess, made by putting other elements into another crystal's structure, with its cell estimated from like compounds, by learned potentials and a fit to DFT's volumes"}, "ground_state": {"method": "r²SCAN", "program": "dft", "energy_above_hull_meV_per_atom": 0, "band_gap_eV": 4.62, "band_gap_with_spin_orbit_eV": 4.63, "magnetic_order": "none"}, "notes_on_the_results": {"notes": ["The remaining notes are on the crystal's structure and ground state.", "The crystal's relaxation began in space group R-3 with 10 atoms in the primitive cell, and ended within 0.03 Å of the higher symmetry of space group Fm-3m."]}, "run_times": {"this_property": ["HSE06 single point with band energies (10 atoms, 3×3×3 k-mesh, bands at 4 k-points): 10 s on 16 vCPUs (Intel Xeon).", "HSE06 single point (10 atoms, 3×3×3 k-mesh): 11 s on 16 vCPUs (Intel Xeon).", "HSE06+SOC single point (10 atoms, 3×3×3 k-mesh): 3.2 min on 16 vCPUs (Intel Xeon).", "Together these used 57 vCPU-minutes."]}}